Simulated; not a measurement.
{"formula": "Y4Ni4Bi3Sb5", "space_group": "P-4m2", "property": "orbital make-up of the electronic states", "method": {"name": "r²SCAN, with Löwdin's projections of the states", "program": "our DFT code", "known_error": "In our tests on 61 crystals, our DFT code and VASP agreed within 0.05 eV on a centre and 1 point on a share nine times in ten, but another choice of orbitals often changes a share by 10 to 60% of itself, and typically moves a centre by 0.1 eV, or by 0.3 for an early metal's d and 0.7 for a metal's p."}, "notes": ["Our DFT code projects the states on free atoms' orbitals, made orthogonal by Löwdin's method, and our own script averages over energy, so counts and shares are approximate.", "A shell's centre is the mean energy of the middle 80% of its filled states, over all its element's atoms, and its marks are the means around their 10% and 90% points. Its count includes its share of the bonds, so a formally empty shell has one too.", "Energies are from the Fermi level, and states are counted down to −12 eV, or −17 for Y 4d, Bi 6s, Bi 6p, Sb 5s and Sb 5p. A shell may have gaps between its marks, so its centre is a mean and needn't be a level. Weight in a distant band can pull a mark far out, and the centre too.", "Densities of states are of both spins, and are converged to about 5%, except beside narrow peaks and in dips. Those at the Fermi level are averaged over about 0.1 eV, so beside a steep edge they take in its tail.", "The rest of the states lies in shells that aren't named, such as most elements' outer s, or in no orbital, as between the atoms. Most metals' empty p shells aren't projected on, so their neighbours' counts and shares take in part of that weight.", "The d shell of Y is wide enough to take in part of the neighbours' states, so its weight in the filled states and at the Fermi level can be too high.", "These states are calculated without spin–orbit coupling, which would split Bi 6p and Sb 5p."], "structure": {"cell": {"a": 4.401, "c": 19.004}, "sites": [["Y", "2g", 0, 0.5, 0.1373], ["Y", "2g", 0, 0.5, 0.6334], ["Ni", "2e", 0, 0, 0.2511], ["Ni", "2f", 0.5, 0.5, 0.2511], ["Bi", "1a", 0, 0, 0], ["Bi", "1b", 0.5, 0.5, 0], ["Bi", "1c", 0.5, 0.5, 0.5], ["Sb", "1d", 0, 0, 0.5], ["Sb", "2g", 0, 0.5, 0.3187], ["Sb", "2g", 0, 0.5, 0.8165]], "relaxed_in": "r²SCAN", "starting_structure": "a guess, made by putting other elements into another crystal's structure, and relaxing or resizing it with learned potentials"}, "values": {"filled_shells": {"Y 4d": {"electrons_per_atom": 2.2, "centre_eV": -2.64, "lower_mark_eV": null, "upper_mark_eV": -0.4}, "Ni 3d": {"electrons_per_atom": 9.0, "centre_eV": -1.79, "lower_mark_eV": -3.3, "upper_mark_eV": -0.6}, "Bi 6s": {"electrons_per_atom": 1.8, "centre_eV": -11.07, "lower_mark_eV": -12.9, "upper_mark_eV": -5.8}, "Bi 6p": {"electrons_per_atom": 3.3, "centre_eV": -2.93, "lower_mark_eV": null, "upper_mark_eV": -0.9}, "Sb 5s": {"electrons_per_atom": 1.6, "centre_eV": -9.93, "lower_mark_eV": -11.1, "upper_mark_eV": -5.9}, "Sb 5p": {"electrons_per_atom": 3.7, "centre_eV": -3.46, "lower_mark_eV": -5.4, "upper_mark_eV": -0.9}}, "states_at_the_fermi_level_per_eV_per_atom": 0.51, "mean_states_per_eV_per_atom_in_ranges_from_the_fermi_level": {"−1.5 to 0 eV": 0.84, "−0.3 to 0 eV": 0.65, "0 to 0.3 eV": 0.42, "0 to 1.5 eV": 0.3}, "shares_at_the_fermi_level_percent": {"Ni 3d": 34, "Y 4d": 24, "Sb 5p": 23, "Bi 6p": 13, "Bi 6s": 1, "Sb 5s": 1, "the rest": 4}, "states_at_the_fermi_level_per_eV_per_atom_of_its_element": {"Y 4d": 0.5, "Ni 3d": 0.68, "Bi 6s": 0.037, "Bi 6p": 0.34, "Sb 5s": 0.019, "Sb 5p": 0.37}}, "ground_state": {"method": "r²SCAN", "program": "our DFT code", "energy_above_hull_meV_per_atom": 67, "magnetic_order": "none"}, "notes_on_the_results": {"notes": ["Part of Y 4d lies far down, among the s bands, which pull its lower mark down to −8.2 eV, so that isn't given as a value.", "Part of Bi 6p lies far down, among the s bands, which pull its lower mark down to −7.0 eV, so that isn't given as a value.", "Within 1.5 eV of the Fermi level the density of states, per eV and atom and averaged over about 0.1 eV, is highest (1.93) at the lower end of that range. Within 1.5 eV of the Fermi level it is lowest (0.22) at +1.25 eV."]}, "run_times": {"this_property": ["Our DFT code, r²SCAN single point with density of states (16 atoms, 192 k-points, 900-point k-mesh for the density of states): 60 s on 16 vCPUs (AMD EPYC)."]}}